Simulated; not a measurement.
{"property": "nucleation of a metal on a surface: a small cluster, flat against heaped", "metal": "Au", "atoms": 2, "substrate": "α-cristobalite SiO₂(101) with 4.9 single silanols per nm²", "series": ["Au clusters on α-cristobalite SiO₂(101) with 4.9 single silanols per nm², by the number of atoms", "Clusters of 2 atoms on α-cristobalite SiO₂(101) with 4.9 single silanols per nm², by the metal", "Clusters of 2 Au atoms, by the substrate"], "slab": "The slab was cut from the bulk crystal, with two sheets of tetrahedra. Its lowest layers are held at the bulk's places, and their cut bonds are capped with H. Its top was annealed with the learned potential PET-MAD-S 1.6, and r²SCAN+rVV10 then chose among several forms. Its cell has 112 atoms.", "method": "Plane-wave PAW DFT, with a dipole correction, a 2×2 k-mesh and 0.03 eV of Gaussian smearing, from which the energies are extrapolated to none. r²SCAN+rVV10 (cutoff 570 eV) chose the structures. PBEsol (510 eV) and rev-vdW-DF2 (510 eV) relaxed those again wherever they give a value, with no wider search. All are on r²SCAN+rVV10's lattice. HSE06+D3(BJ) (510 eV) gives single points on r²SCAN+rVV10's structures. In the DFT code each final energy had a search for lower electronic states with collinear spins, which doesn't try every magnetic order. There is no spin–orbit, zero-point or thermal term, and no vibrations were calculated. The free atom is in each method's lowest state, which needn't be the real atom's.", "search": "The learned potentials PET-MAD-S v1.6.0 and PET-OMat-S v1.0.0 (with D3) and a third one relaxed 350 random, grown and altered starts, and any that split or came within 4.3 Å of its periodic image was dropped. r²SCAN+rVV10 at 450 eV on a 1×1 k-mesh shifted off Γ began to relax 16 of their low structures, and went on with 8, of which 4 had the full settings. A potential also chose some of the relaxations' steps, but every structure here ends on DFT's own forces (at most 0.06 eV/Å, or 0.08 in the other relaxed methods).", "definitions": "A cluster is heaped if an atom sits on top of others, or stands over 1.2 Å above one and clearly further from the slab, so an upright one counts. Any other is called flat, and can be tilted, puckered or even three-dimensional. Either may be a saddle. One under which a bond of the slab has parted counts apart, as reacted. Reactions, alloying and defects weren't searched for. But for their difference, the energies are of the lower of flat and heaped, and a positive binding is a gain.", "known_errors": "This method missed our own marks against measurements. In r²SCAN+rVV10, dimers' binding on metals had a median error of 47% (0.09 eV; always guessing the measured median gives 34%), too strong in 6 of 14, with the right sign in 10 of 11 changes over 0.1 eV. Lone atoms' binding, nearly all on metals, had a median error of 26% (0.53 eV; always guessing the measured median gives 15%), too strong in 21 of 26, with the right sign in 48 of 62 changes over 0.1 eV. Whether the flat cluster of six is the lower gave the observed wetting in 50 of 59 pairs, and wrongly said 'wets' in 9 and 'does not wet' in 0, while guessing that metals alone are wetted gets 50. No nitride, silica or passivated face was among these. A search of twice the effort from another seed, on 25 random pairs of this sort, ended over 0.1 eV lower for 8 of 129 structures and as much higher for 1 (by at most 1.2 eV, or 11% of that one's binding against free atoms). It found 6 forms that the first hadn't, and missed 3. With a denser mesh (and a metal one layer thicker) or a wider sheet, the binding per atom of 12 clusters of four against free atoms moved by at most 0.09 eV (2%). Heaped less flat moved by at most 0.11 eV (10% of its mean size), but for one case whose new search missed the lowest heap, by 2.0 eV.", "doubts": ["Some of these results are doubtful; see the notes after them."], "note": "Its flat form's atoms differ in height by 1.1 Å, so that form isn't a level layer.", "energies_eV": {"heaped less flat, for the whole cluster (positive if flat is lower)": {"r²SCAN+rVV10": -0.16, "PBEsol": -0.31, "rev-vdW-DF2": -0.18, "HSE06+D3(BJ)": -0.12}, "binding per atom, against lone adatoms": {"r²SCAN+rVV10": 1.37, "PBEsol": 1.46, "rev-vdW-DF2": 1.37, "HSE06+D3(BJ)": 1.34}, "binding of the last atom, against a lone adatom": {"r²SCAN+rVV10": 2.75, "PBEsol": 2.93, "rev-vdW-DF2": 2.75, "HSE06+D3(BJ)": 2.68}, "energy per atom over the bulk metal": {"r²SCAN+rVV10": 1.9, "PBEsol": 1.82, "rev-vdW-DF2": 1.63}, "binding per atom, against free atoms": {"r²SCAN+rVV10": 1.92, "PBEsol": 1.91, "rev-vdW-DF2": 1.74, "HSE06+D3(BJ)": 1.68}}, "agreement_on_the_sign": {"heaped less flat, for the whole cluster (positive if flat is lower)": "all 4 methods agree", "binding per atom, against lone adatoms": "all 4 methods agree"}, "structures_in_r²SCAN+rVV10": {"surface_cell_ang": [[12.86, 0.0], [-2.05, 12.69]], "flat": {"shape": "a line", "raised_atoms": 0, "distances_between_neighbours_ang": [2.48], "each_atom's_nearest_in_the_slab_ang": ["H 2.42, H 2.43", "O 2.21"], "heights_over_the_clean_slab's_highest_atom_but_H_ang": [2.0, 0.85], "largest_move_of_a_slab_atom_but_H_ang": 0.48, "bader_charge_e": -0.03, "atoms'_Hirshfeld_moments_muB": [0.0, 0.0], "moment_of_the_cell_muB": 0.0, "highest_filled_and_lowest_empty_level_on_the_mesh_from_the_vacuum_eV": [-6.52, -3.28], "binding_within_the_cluster_lifted_off_and_frozen_eV": 2.47, "binding_of_that_frozen_cluster_to_the_slab_eV": 1.21, "distance_to_its_periodic_image_ang": 11.5, "atoms_from_its_middle_ang": ["Au -0.75 -0.80 0.58", "Au 0.75 0.80 -0.58"], "nearest_slab_atoms_ang": ["O 2.04 2.26 -1.63", "H 0.18 -2.70 -0.60", "H -2.73 -0.36 -0.76", "H 2.89 2.40 -1.21", "O 0.55 1.51 -3.65", "Si 2.06 1.87 -3.26", "O 0.24 -3.36 -1.32"]}, "heaped": {"shape": "a line", "raised_atoms": 1, "distances_between_neighbours_ang": [2.47], "each_atom's_nearest_in_the_slab_ang": ["H 2.23", "O 2.16, H 2.39"], "heights_over_the_clean_slab's_highest_atom_but_H_ang": [2.42, 0.98], "largest_move_of_a_slab_atom_but_H_ang": 0.46, "bader_charge_e": -0.02, "atoms'_Hirshfeld_moments_muB": [0.0, 0.0], "moment_of_the_cell_muB": 0.0, "highest_filled_and_lowest_empty_level_on_the_mesh_from_the_vacuum_eV": [-6.6, -3.24], "binding_within_the_cluster_lifted_off_and_frozen_eV": 2.47, "binding_of_that_frozen_cluster_to_the_slab_eV": 1.37, "distance_to_its_periodic_image_ang": 11.3, "atoms_from_its_middle_ang": ["Au -0.84 0.55 0.72", "Au 0.84 -0.55 -0.72"], "nearest_slab_atoms_ang": ["O 2.35 -1.50 -1.95", "H -1.39 1.44 -1.26", "H 1.41 1.71 -1.24", "H 3.28 -1.31 -1.70", "O -1.57 1.97 -2.07", "O 2.10 2.33 -1.53", "O -0.87 -0.17 -3.55", "Si 2.05 -2.01 -3.50"]}}, "states_in_HSE06+D3(BJ)": {"flat": {"moment_of_the_cell_muB": 0.0, "highest_filled_and_lowest_empty_level_on_the_mesh_from_the_vacuum_eV": [-6.94, -2.88]}, "heaped": {"moment_of_the_cell_muB": 0.0, "highest_filled_and_lowest_empty_level_on_the_mesh_from_the_vacuum_eV": [-7.0, -2.85]}, "clean slab": {"band_edges_from_the_vacuum_on_a_2x2_mesh_through_Gamma_eV": [-9.17, -1.4]}, "D3's_part_of_heaped_less_flat_which_can_jump_with_coordination_eV": 0.02}, "lone_adatom": {"binding_against_the_free_atom_eV": {"r²SCAN+rVV10": 0.55, "PBEsol": 0.45, "rev-vdW-DF2": 0.37, "HSE06+D3(BJ)": 0.34}, "in_r²SCAN+rVV10": {"each_atom's_nearest_in_the_slab_ang": ["H 2.28, O 2.34, H 2.49"], "heights_over_the_clean_slab's_highest_atom_but_H_ang": [1.41], "largest_move_of_a_slab_atom_but_H_ang": 0.49, "bader_charge_e": -0.01, "atoms'_Hirshfeld_moments_muB": [0.8], "moment_of_the_cell_muB": 1.0, "highest_filled_and_lowest_empty_level_on_the_mesh_from_the_vacuum_eV": [-6.17, -4.77]}}, "free_atom's_unpaired_electrons": {"r²SCAN+rVV10": 1.0, "PBEsol": 1.0, "rev-vdW-DF2": 1.0, "HSE06+D3(BJ)": 1.0}, "bulk_metal_cohesive_energy_eV": {"r²SCAN+rVV10": 3.82, "PBEsol": 3.73, "rev-vdW-DF2": 3.37}, "clean_slab_in_r²SCAN+rVV10": {"band_edges_from_the_vacuum_on_a_2x2_mesh_through_Gamma_eV": [-8.31, -1.59]}, "notes_on_the_results": {"doubts": ["Under the flat cluster, a slab atom over 4.5 Å away moved by 1.2 Å, so its energy may include a change of the surface itself."]}, "run_times": ["relaxations with a learned potential, and not DFT, 6 runs (113 to 114 atoms): 1 to 23 s each on one shared H100.", "search for a cluster's structures on the learned potential PET-MAD-S v1.6.0, 2 runs (113 to 114 atoms): 446 to 1,124 s each on 8 vCPUs (AMD EPYC).", "search for a cluster's structures on the learned potential PET-OMat-S v1.0.0, 2 runs (113 to 114 atoms): 823 to 1,861 s each on 8 vCPUs (AMD EPYC).", "r²SCAN+rVV10 points of a first look at a cluster, in the DFT code, 12 runs (113 to 114 atoms): 83 to 192 s each on 8 vCPUs (AMD EPYC, Intel Xeon).", "r²SCAN+rVV10 points of a first look at a cluster (first steps chosen on PET-MAD-S v1.6.0, corrected to them), in the DFT code, 7 runs (113 to 114 atoms): 92 to 172 s each on 8 vCPUs (AMD EPYC, Intel Xeon).", "r²SCAN+rVV10 points of a first look at a cluster (first steps chosen on PET-OMat-S v1.0.0, corrected to them), in the DFT code, 5 runs (113 to 114 atoms): 92 to 267 s each on 8 vCPUs (AMD EPYC, Intel Xeon).", "r²SCAN+rVV10 points that relax a cluster, in the DFT code, 7 runs (113 to 114 atoms): 63 to 129 s each on 8 vCPUs (AMD EPYC, Intel Xeon).", "r²SCAN+rVV10 points that relax a cluster (first steps chosen on PET-MAD-S v1.6.0, corrected to them), in the DFT code, 2 runs (113 to 114 atoms): 40 to 253 s each on 8 vCPUs (AMD EPYC).", "r²SCAN+rVV10 points that relax a cluster, with the search for lower states, in the DFT code, 5 runs (113 to 114 atoms): 151 to 264 s each on 16 vCPUs (AMD EPYC).", "r²SCAN+rVV10 points that relax a cluster, with the search for lower states (first steps chosen on PET-MAD-S v1.6.0, corrected to them), in the DFT code (114 atoms): 185 s on 16 vCPUs (AMD EPYC).", "PBEsol points that relax a cluster, with the search for lower states, in the DFT code, 2 runs (113 to 114 atoms): 113 to 146 s each on 16 vCPUs (AMD EPYC).", "rev-vdW-DF2 points that relax a cluster, with the search for lower states, in the DFT code, 2 runs (113 to 114 atoms): 166 to 176 s each on 16 vCPUs (AMD EPYC, Intel Xeon).", "HSE06+D3(BJ) single point of a cluster on its slab, with the search for lower states, in the DFT code, 3 runs (113 to 114 atoms): 34 to 36 s each on one H200.", "r²SCAN+rVV10 single points of a cluster lifted off its slab, with the search for lower states, in the DFT code, 2 runs (2 atoms): 67 to 84 s each on 8 vCPUs (Intel Xeon).", "PBEsol points that relax a cluster, with the search for lower states (first steps chosen on PET-MAD-S v1.6.0, corrected to them), in the DFT code (114 atoms): 89 s on 16 vCPUs (AMD EPYC).", "rev-vdW-DF2 points that relax a cluster, with the search for lower states (first steps chosen on PET-MAD-S v1.6.0, corrected to them), in the DFT code (114 atoms): 103 s on 16 vCPUs (AMD EPYC).", "r²SCAN+rVV10 relaxation of a clean slab (112 atoms): 195 s on 16 vCPUs (AMD EPYC).", "test of whether clusters break a slab's bonds, on the learned potential PET-MAD-S v1.6.0 (116 atoms): 309 s on 4 vCPUs (AMD EPYC).", "test of whether clusters break a slab's bonds, on the learned potential PET-OMat-S v1.0.0 (116 atoms): 367 s on 4 vCPUs (AMD EPYC).", "drawing of a cluster's random starts, 14 runs (113 to 118 atoms): 2 to 3 s each on 4 vCPUs (AMD EPYC).", "PBEsol relaxation of a clean slab, 2 runs (112 atoms): 44 to 84 s each on 16 vCPUs (AMD EPYC).", "rev-vdW-DF2 relaxation of a clean slab, 2 runs (112 atoms): 49 to 113 s each on 16 vCPUs (AMD EPYC).", "r²SCAN+rVV10 single point of a clean slab, with the search for lower states, in the DFT code (112 atoms): 94 s on 16 vCPUs (AMD EPYC).", "r²SCAN+rVV10 states of a free atom in the DFT code (1 atoms): 41 s on 8 vCPUs (AMD EPYC).", "r²SCAN+rVV10 relaxation of a bulk metal in the DFT code (1 atoms): 11 s on 8 vCPUs (AMD EPYC).", "r²SCAN+rVV10 single point of a clean slab, for its band edges, in the DFT code (112 atoms): 8 s on one H200.", "PBEsol single point of a clean slab, with the search for lower states, in the DFT code (112 atoms): 57 s on 16 vCPUs (AMD EPYC).", "PBEsol states of a free atom in the DFT code (1 atoms): 11 s on 8 vCPUs (AMD EPYC).", "PBEsol relaxation of a bulk metal in the DFT code (1 atoms): 8 s on 8 vCPUs (AMD EPYC).", "rev-vdW-DF2 single point of a clean slab, with the search for lower states, in the DFT code (112 atoms): 94 s on 16 vCPUs (AMD EPYC).", "rev-vdW-DF2 states of a free atom in the DFT code (1 atoms): 26 s on 8 vCPUs (AMD EPYC).", "rev-vdW-DF2 relaxation of a bulk metal in the DFT code (1 atoms): 9 s on 8 vCPUs (AMD EPYC).", "HSE06+D3(BJ) single point of a clean slab, with the search for lower states, in the DFT code (112 atoms): 38 s on one H200.", "HSE06+D3(BJ) states of a free atom in the DFT code (1 atoms): 36 s on 8 vCPUs (AMD EPYC).", "HSE06+D3(BJ) single point of a clean slab, for its band edges, in the DFT code (112 atoms): 12 s on one H200."]}